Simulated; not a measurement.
{"formula": "Rh6In2C", "space_group": "Fm-3m", "property": "orbital make-up of the electronic states", "method": {"name": "r²SCAN, with Löwdin's projections of the states", "program": "our DFT code", "known_error": "In our tests on 61 crystals, our DFT code and VASP agreed within 0.05 eV on a centre and 1 point on a share nine times in ten, but another choice of orbitals often changes a share by 10 to 60% of itself, and typically moves a centre by 0.1 eV, or by 0.3 for an early metal's d and 0.7 for a metal's p."}, "notes": ["Our DFT code projects the states on free atoms' orbitals, made orthogonal by Löwdin's method, and our own script averages over energy, so counts and shares are approximate.", "A shell's centre is the mean energy of the middle 80% of its filled states, over all its element's atoms, and its marks are the means around their 10% and 90% points. Its count includes its share of the bonds, so a formally empty shell has one too.", "Energies are from the Fermi level, and states are counted down to −12 eV, or −17 for In 5s, In 5p and C 2p. A shell may have gaps between its marks, so its centre is a mean and needn't be a level. Weight in a distant band can pull a mark far out, and the centre too.", "Densities of states are of both spins, and are converged to about 5%, except beside narrow peaks and in dips. Those at the Fermi level are averaged over about 0.1 eV, so beside a steep edge they take in its tail.", "The rest of the states lies in shells that aren't named, such as most elements' outer s, or in no orbital, as between the atoms. Most metals' empty p shells aren't projected on, so their neighbours' counts and shares take in part of that weight.", "These states are calculated without spin–orbit coupling, which would split In 5p."], "values": {"filled_shells": {"Rh 4d": {"electrons_per_atom": 8.1, "centre_eV": -2.55, "lower_mark_eV": -5.2, "upper_mark_eV": -0.7}, "In 5s": {"electrons_per_atom": 1.1, "centre_eV": -6.5, "lower_mark_eV": -8.0, "upper_mark_eV": -1.7}, "In 5p": {"electrons_per_atom": 2.0, "centre_eV": -3.67, "lower_mark_eV": -6.2, "upper_mark_eV": -1.4}, "C 2p": {"electrons_per_atom": 3.0, "centre_eV": -6.02, "lower_mark_eV": -7.1, "upper_mark_eV": -2.1}}, "states_at_the_fermi_level_per_eV_per_atom": 0.71, "mean_states_per_eV_per_atom_in_ranges_from_the_fermi_level": {"−1.5 to 0 eV": 1.24, "−0.3 to 0 eV": 0.74, "0 to 0.3 eV": 0.77, "0 to 1.5 eV": 0.38}, "shares_at_the_fermi_level_percent": {"Rh 4d": 83, "In 5s": 6, "In 5p": 3, "C 2p": 2, "the rest": 6}, "states_at_the_fermi_level_per_eV_per_atom_of_its_element": {"Rh 4d": 0.89, "In 5s": 0.19, "In 5p": 0.094, "C 2p": 0.11}}, "structure": {"cell": {"a": 7.987}, "sites": [["Rh", "24e", 0.2543, 0, 0], ["In", "8c", 0.25, 0.25, 0.25], ["C", "4a", 0, 0, 0]], "relaxed_in": "r²SCAN", "starting_structure": "a guess, made by putting other elements into another crystal's structure, and relaxing or resizing it with learned potentials"}, "ground_state": {"method": "r²SCAN", "program": "our DFT code", "energy_above_hull_meV_per_atom": 0, "magnetic_order": "none"}, "notes_on_the_results": {"notes": ["Within 1.5 eV of the Fermi level the density of states, per eV and atom and averaged over about 0.1 eV, is highest (2.15) at −1.10 eV. It stays above half of that from −2.03 to −0.78 eV, which reaches beyond those 1.5 eV. Within 1.5 eV of the Fermi level it is lowest (0.059) at +0.85 eV."]}, "run_times": {"this_property": ["Our DFT code, r²SCAN single point with density of states (9 atoms, 8×8×8 k-mesh, 14×14×14 k-mesh for the density of states): 21 s on 4 vCPUs (AMD EPYC)."]}}